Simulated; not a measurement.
{"material": "Cmcm ZrSi₂(010) on Pna2₁ MgSiN₂(010)", "family": "metals on semiconductors and insulators", "design": {"substrate": "MgSiN2", "film": "ZrSi2", "fit": 1}, "method": "One abrupt interface between two stoichiometric slabs in vacuum, at 0 K, with the film strained to the substrate. Indices are on the axes of each space group's standard setting. Each crystal was relaxed beforehand in r²SCAN+rVV10 in VASP. The learned potential PET-MAD ranked its faces and endings, and with D3 chose the arrangement, and but for magnetic metals and some other magnets set the film's thinning and inner displacements and each slab's far face, which DFT holds as they are. r²SCAN+rVV10 in our DFT code (PAW, 480 eV, dipole correction) relaxed up to 6 Å on each side of the interface, and the same atoms of each slab alone, for up to three pairs of endings. The values are those of the pair with the highest work of separation less the cost of its two cuts, which is the potential's less what the bare slabs gain in DFT. That pair's bare film is then compared, by its shape, with a table, made once beforehand, of the substrates that this library's calculations relaxed for the same cut of its face. Here the most like of them lies clearly above the lowest in a cell that tiles this one, of those with no more paired anions. So the film is also started from that lowest slab, strained to fit, and relaxed and run in the same way as the search's. It ends 0.30 J/m² lower, so the work of separation, the film's bare levels and the dipole are that film's. Band edges are those of the unstrained bulk crystals in HSE06, plus any spin–orbit shift, lined up by the atoms' potentials in each slab's middle, and followed to the interface along any field there.", "check_against_measurements": {"summary": "The barriers were compared with published measurements on 249 pairs, whatever face was measured and with a pair's two barriers related by its measured gap, and were 0.45 eV off for electrons and 0.53 for holes (root mean square), with the largest misses on wide gaps. Their differences between two substrates under one metal beat predicting none, though for electrons only narrowly without the gaps of over 5 eV, but those between two metals on one substrate didn't: they were 0.44 eV off against 0.38, though 70% of those measured at 0.2 eV or more had the right sign. The works were compared with those of 62 pairs, mostly from liquid drops on ceramics or glass and then raised by 28% (the median by which the solid metals' calculated surface energies exceed their liquids' measured surface tensions), and were 0.76 J/m² too high on average, most of all on nitrides, SiC and diamond, and their differences were worse than predicting none (1.04 against 0.54 J/m²). The dipole is unchecked. Where two metals' barriers were calculated to differ by 0.65 eV or more, the measured difference was typically a third of that, so a ranking of metals is the calculation's, and may not hold in real contacts. The 25 electron barriers that were calculated at 0.6 eV or less, with 1.5 eV or more for holes, were 0.5 eV too low on average. About a fifth of the library was added after this comparison: most of its magnets, ordered alloys and semimetals, every crystal of over 24 atoms, and those with Pr, Nd or a noble gas. Eleven electron barriers with those metals, seven of them Cr's, were then 0.77 eV off, or 0.43 without Cr on BN, which was 2.2 eV too low. Three more were stopped unfinished.", "properties": {"electron barrier": {"bar": "missed, with an error in a change of substrate of 0.63 eV, against a bar of 0.40 and 1.31 for predicting no change", "least_change_taken_as_resolved": "0.65 eV"}, "hole barrier": {"bar": "missed, with an error in a change of substrate of 0.80 eV, against a bar of 0.40 and 1.71 for predicting no change", "least_change_taken_as_resolved": "0.8 eV"}}, "failed": {"a barrier's change between two metals on one substrate": "an error of 0.44 eV, against a bar of 0.40 and 0.38 for predicting no change", "work of separation": "an error in a change of 1.04 J/m², against a bar of 0.45 and 0.54 for predicting no change"}}, "known_limit": "Against measurements of liquid metals on crystals with a gap, this method's works of separation did worse than predicting no change. They are those of ideal, clean faces, and can be many times the measured ones, above all on diamond, SiC and nitrides.", "warnings": ["Nothing tests how far the two crystals would react in time, or whether this interface could be grown. Other faces, endings or oxygen contents can give very different values."], "caution": "Some of these results are doubtful; see the notes after them.", "substrate": {"formula": "MgSiN2", "space_group": "Pna2_1", "lattice_lengths_A": [5.261, 6.445, 4.974], "face": "(010)", "cells_in_the_ending": 1, "outer_planes_before_relaxing": "MgSiN, N at 0.4 Å, MgSiN at 1.7 Å, N at 2.0 Å", "on_the_relaxed_bare_face": "each element's outermost atom lies at a depth of 0.0 Å for N, 0.2 Å for Mg and 0.5 Å for Si", "hse06_gap_eV": 5.59, "r2scan_rvv10_gap_without_spin_orbit_coupling_eV": 4.77, "spin_orbit_coupling_included": false, "bare_ionisation_energy_eV": 6.52, "bare_electron_affinity_eV": 0.94}, "film": {"formula": "ZrSi2", "space_group": "Cmcm", "lattice_lengths_A": [3.682, 14.811, 3.664], "face": "(010)", "cells_in_the_ending": 1, "outer_planes_before_relaxing": "Zr, Si at 0.8 Å, Si at 2.3 Å", "on_the_relaxed_bare_face": "each element's outermost atom lies at a depth of 0.0 Å for Si and 0.7 Å for Zr", "note": "The lattice lengths are the unstrained crystal's, and the bare levels the strained film's.", "bare_work_function_eV": 4.55}, "fit": "2 cells of ZrSi₂(010) on 1 of MgSiN₂(010), with [10-1] along [001], in 26.2 Å² and 72 atoms; the film is strained by +1.3% and −4.2% in the plane and +1.5% along its normal", "values": {"electron_barrier_eV": 2.44, "hole_barrier_eV": 3.15, "work_of_separation_J_per_m2": 2.52, "shortest_distance_across_A": 2.11, "interface_dipole_eV": 1.18}, "standard_errors": {}, "definitions": {"electron_barrier_eV": "The substrate's conduction edge less the Fermi level.", "hole_barrier_eV": "The Fermi level less the substrate's valence edge.", "work_of_separation_J_per_m2": "The energy to part the interface into two relaxed slabs, with the film still strained.", "shortest_distance_across_A": "The shortest distance between an atom of the substrate and one of the film.", "interface_dipole_eV": "How far joining raises the film's levels against the substrate's, from where a common vacuum level puts them."}, "search": ["the learned potential PET-MAD, with D3's dispersion, relaxed 64 placings of 6 pairs of endings, and has a work of separation of 2.92 J/m² for this one, against its own bare slabs", "MgSiN₂ ends, before relaxing and in one cell of its face, in MgSiN, N at 0.4 Å, MgSiN at 1.7 Å, N at 2.0 Å", "ZrSi₂ ends, before relaxing and in one cell of its face, in Zr, Si at 0.8 Å, Si at 2.3 Å"], "other_endings": ["with MgSiN₂ ending in another arrangement of the same planes, the search's own cells rank 0.14 J/m² behind in the same DFT, and that pair was taken no further", "with ZrSi₂ ending in Si, Zr at 0.8 Å, Si₂ at 2.9 Å, the search's own cells rank 0.48 J/m² behind in the same DFT, and that pair was taken no further"], "bonding": "shortest distance across 2.11 Å (Zr–N, the film's atom first); contacts within 1.17 times their covalent radii and 0.7 Å of both atoms' shortest: Zr–N 7.6 per nm² at 2.11–2.29 Å, Si–Mg 3.8 per nm² at 2.83 Å", "structure": {"cell_A": [[4.974, 0.0, 0.0], [0.0, 5.261, 0.0], [0.0, 0.0, 46.08]], "symbols": "N Si Mg N N Mg Si N N Si Mg N N Mg Si N N Si Mg N N Mg Si N N Si Mg N N Mg Si N N Si Mg N N Mg Si N N Si Mg N N Mg Si N Si Si Zr Si Si Zr Si Si Zr Si Si Zr Si Si Zr Si Si Zr Si Si Zr Si Si Zr", "substrate_atoms": 48, "positions_from_the_learned_potential_A": [[2.89, 2.1, 6.69], [2.35, 0.65, 7.19], [4.92, 2.17, 6.85], [0.72, 0.27, 7.09], [3.2, 4.99, 8.32], [2.48, 3.12, 8.43], [4.93, 4.89, 8.49], [0.38, 3.2, 8.67], [0.38, 0.57, 9.91], [4.91, 2.27, 10.09], [2.49, 0.45, 10.15], [3.18, 2.39, 10.28], [0.7, 2.89, 11.52], [4.97, 4.82, 11.69], [2.42, 3.0, 11.71], [2.87, 4.69, 11.9], [2.87, 2.06, 13.12], [2.42, 0.37, 13.32], [4.97, 2.19, 13.33], [0.69, 0.26, 13.51], [3.18, 5.0, 14.74], [2.48, 3.07, 14.92], [4.91, 4.89, 14.93], [0.38, 3.2, 15.13], [0.38, 0.57, 16.35], [4.91, 2.26, 16.54], [2.48, 0.44, 16.56], [3.18, 2.37, 16.73], [0.69, 2.89, 17.96], [4.97, 4.82, 18.14], [2.42, 3.0, 18.16], [2.87, 4.69, 18.35], [2.87, 2.06, 19.57], [2.42, 0.37, 19.75], [4.97, 2.19, 19.77], [0.7, 0.26, 19.96], [3.19, 5.0, 21.17], [2.48, 3.08, 21.34], [4.91, 4.9, 21.37], [0.38, 3.21, 21.58], [0.38, 0.59, 22.77], [4.91, 2.26, 22.97], [2.47, 0.46, 22.94], [3.18, 2.34, 23.19], [0.69, 2.89, 24.42], [0.04, 4.89, 24.57], [2.42, 3.08, 24.54], [2.86, 4.72, 24.63], [1.56, 1.16, 39.38], [4.05, 1.18, 39.39], [0.31, 5.12, 37.19], [0.31, 2.49, 36.4], [1.55, 3.81, 34.86], [1.55, 1.18, 34.02], [2.8, 5.12, 31.86], [0.31, 5.12, 31.87], [4.04, 1.16, 29.73], [1.55, 1.2, 28.89], [0.32, 5.11, 27.35], [2.8, 5.16, 26.68], [4.05, 3.79, 39.38], [1.56, 3.81, 39.39], [2.8, 2.49, 37.19], [2.8, 5.12, 36.4], [4.04, 1.18, 34.86], [4.04, 3.81, 34.02], [0.31, 2.49, 31.86], [2.8, 2.49, 31.87], [1.55, 3.81, 29.73], [4.04, 3.78, 28.89], [2.79, 2.52, 27.26], [0.31, 2.46, 26.62]], "relaxed_positions_A": [[2.89, 2.1, 6.69], [2.35, 0.65, 7.19], [4.92, 2.17, 6.85], [0.72, 0.27, 7.09], [3.2, 4.99, 8.32], [2.48, 3.12, 8.43], [4.93, 4.89, 8.49], [0.38, 3.2, 8.67], [0.38, 0.57, 9.91], [4.91, 2.27, 10.09], [2.49, 0.45, 10.15], [3.18, 2.39, 10.28], [0.7, 2.89, 11.52], [4.97, 4.82, 11.69], [2.42, 3.0, 11.71], [2.87, 4.69, 11.9], [2.87, 2.06, 13.12], [2.42, 0.37, 13.32], [4.97, 2.19, 13.33], [0.69, 0.26, 13.51], [3.18, 5.0, 14.74], [2.48, 3.07, 14.92], [4.91, 4.89, 14.93], [0.38, 3.2, 15.13], [0.38, 0.57, 16.35], [4.91, 2.26, 16.54], [2.48, 0.44, 16.56], [3.18, 2.37, 16.73], [0.69, 2.89, 17.96], [4.97, 4.82, 18.14], [2.42, 3.0, 18.16], [2.87, 4.69, 18.35], [2.87, 2.06, 19.57], [2.43, 0.37, 19.76], [4.98, 2.19, 19.79], [0.7, 0.25, 19.96], [3.2, 4.99, 21.18], [2.5, 3.06, 21.37], [4.92, 4.89, 21.38], [0.4, 3.2, 21.59], [0.42, 0.57, 22.79], [4.92, 2.25, 23.0], [2.5, 0.41, 22.99], [3.2, 2.31, 23.17], [0.71, 2.88, 24.44], [0.05, 4.9, 24.59], [2.47, 2.97, 24.59], [2.9, 4.64, 24.7], [1.4, 1.35, 39.49], [3.89, 1.37, 39.49], [0.15, 5.31, 37.3], [0.15, 2.68, 36.51], [1.39, 4.0, 34.96], [1.39, 1.37, 34.12], [2.64, 5.31, 31.97], [0.15, 5.31, 31.97], [3.88, 1.36, 29.82], [1.38, 1.38, 28.96], [0.2, 5.26, 27.4], [2.69, 5.35, 26.67], [3.89, 3.98, 39.49], [1.4, 4.0, 39.49], [2.64, 2.68, 37.3], [2.64, 5.31, 36.51], [3.88, 1.37, 34.96], [3.88, 4.0, 34.12], [0.15, 2.68, 31.97], [2.64, 2.68, 31.97], [1.39, 4.01, 29.81], [3.88, 3.98, 28.94], [2.63, 2.69, 27.37], [0.14, 2.59, 26.64]], "largest_force_eV_per_A": 0.05}, "notes_on_the_results": {"warnings": ["Alone, the slab of ZrSi₂ has rearranged, moving an atom of Si by 1.5 Å. Its bare levels are that slab's, and the work is measured against it.", "The joined cell is the search's own, and wasn't started again from the lower bare film, so it may not be the lowest. A lower one would have a higher work, and could have another line-up and dipole.", "The comparison with measurements had each search's own bare slabs and joined cell, so it doesn't test a work that is found this way."]}, "run_times": ["structure search with the learned potential PET-MAD and D3 (72 atoms): 254 s on 16 vCPUs (AMD EPYC).", "r²SCAN+rVV10 potentials and edges of a bulk crystal in our DFT code (16 atoms): 6 s on 16 vCPUs (AMD EPYC).", "HSE06 band edges of a bulk crystal in our DFT code (16 atoms): 16 s on 16 vCPUs (AMD EPYC).", "r²SCAN+rVV10 relaxation of a slab in our DFT code, 7 runs (24 to 72 atoms): 35 to 349 s each on 16 vCPUs (AMD EPYC, Intel Xeon).", "r²SCAN+rVV10 single point of a slab in our DFT code, 7 runs (24 to 72 atoms): 25 to 209 s each on 16 vCPUs (AMD EPYC, Intel Xeon).", "r²SCAN+rVV10 relaxation of the film that starts from the table's slab in our DFT code (24 atoms): 34 s on 16 vCPUs (Intel Xeon).", "r²SCAN+rVV10 single point of the film that starts from the table's slab in our DFT code (24 atoms): 62 s on 16 vCPUs (Intel Xeon).", "HSE06 band edges of MgSiN₂, at listed points and over the zone, in our DFT code (16 atoms): 18 s on 16 vCPUs (AMD EPYC)."]}